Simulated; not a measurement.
{"formula": "Fr2SnAt2Cl2", "space_group": "I4/mmm", "property": "band gap", "method": {"name": "HSE06, without phonons or spin–orbit coupling, but for the values that name the coupling", "program": "dft", "known_error": "We have no test against measurement on compounds of Po or At, and in our tests on 56 of Tl, Pb or Bi, HSE06 without spin–orbit coupling missed the measured gap by 0.5 eV on average, and was usually too wide."}, "notes": ["The change that spin–orbit coupling makes to the gap is from HSE06 made self-consistent with it.", "In our tests on 16 gaps under 4 eV, HSE06 with the coupling was 0.2 eV narrower than measured on average, and it can be 1 eV narrower in an ionic crystal.", "Coordinates of k are in the reciprocal axes of the conventional cell.", "The remaining notes are on the crystal's structure and ground state.", "Nearly all the compounds of At and Fr from which the hull is built are copies of like elements' compounds, so a missing competing phase is likelier than usual.", "Spin–orbit coupling, left out unless a result names it, is strong in At. In our r²SCAN tests it raised four astatides' formation energies by 0.2 eV per At atom, lowered KAtF₄'s by as much, and narrowed the astatides' gaps by up to 0.9 eV."], "structure": {"cell": {"a": 5.63, "c": 19.291}, "sites": [["Fr", "4e", 0, 0, 0.3742], ["Sn", "2a", 0, 0, 0], ["At", "4e", 0, 0, 0.1682], ["Cl", "4c", 0, 0.5, 0]], "relaxed_in": "r²SCAN+rVV10", "starting_structure": "a guess, made by putting other elements into another crystal's structure, with its cell estimated from like compounds, by learned potentials and a fit to DFT's volumes"}, "values": {"band_gap_eV": 2.05, "gap_type": "direct", "valence_top_at": "zone-boundary point k = (0.5, 0.5, 0)", "conduction_bottom_at": "zone-boundary point k = (0.5, 0.5, 0)", "least_direct_gap_eV": 2.05, "band_gap_with_spin_orbit_eV": 1.7, "least_direct_gap_with_spin_orbit_eV": 1.7}, "ground_state": {"method": "r²SCAN+rVV10", "program": "dft", "energy_above_hull_meV_per_atom": 0, "band_gap_eV": 1.68, "band_gap_with_spin_orbit_eV": 1.35, "magnetic_order": "none"}, "run_times": {"this_property": ["HSE06 single point with band energies, 2 runs (7 atoms, bands at 1 k-point): 21 s (3×3×3 k-mesh) and 30 s (32 k-points) on 16 vCPUs (Intel Xeon).", "HSE06+SOC single point with band energies (7 atoms, 3×3×3 k-mesh, bands at 1 k-point): 5.9 min on 32 vCPUs (Intel Xeon).", "Together these used 3.4 vCPU-hours."]}}